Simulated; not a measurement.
{"step": "CH2CCH(CH2)O* + O* → CH2CH(O)CCH* + OH*", "face": "Ir(100)", "method": "r²SCAN+rVV10 single points in two plane-wave PAW programs, our DFT code and VASP 6.6.1 (at 600 eV, mostly on its GW or hard potentials, with real-space projectors and from a rough start in RPBE), on a saddle and the minima on its two sides, as rev-vdW-DF2 made them from a learned potential's path. They share the slab of 80 atoms, the k-mesh and the smearing. Both values are without spin, so that they can be compared. rev-vdW-DF2 found no moment at the saddle, though r²SCAN may have a lower, magnetic state. The minima needn't be the lowest states of the reactants and products, and a star marks what is adsorbed. This tests the programs, and says nothing of the functional's own error.", "bonded": {"before": "C to 1 Ir (×2); C to 2 Ir; O to 1 Ir; O to 2 Ir", "top": "C to 1 Ir (×2); C to 2 Ir; O to 1 Ir; O to 2 Ir", "after": "C to 1 Ir (×2); C to 2 Ir; O to 1 Ir; O to 2 Ir"}, "top_above_the_minimum_before_it_eV": {"our DFT code": 0.71, "VASP": 0.707, "difference": "0.003 eV, 0.4% of their mean size"}, "top_above_the_minimum_after_it_eV": {"our DFT code": 0.215, "VASP": 0.211, "difference": "0.004 eV, 1.9% of their mean size"}, "run_times": ["r²SCAN+rVV10 single point on a slab in our DFT code, with a search for lower electronic states, 3 runs (91 atoms): 257 to 385 s each on 16 vCPUs (AMD EPYC, Intel Xeon)."]}